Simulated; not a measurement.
{"formula": "LaAu4Al8Ge", "space_group": "I4/mmm", "property": "Bader charges", "method": {"name": "r²SCAN, with Bader's analysis of the density", "program": "our DFT code", "known_error": "In our tests on over 100 crystals, our DFT code's and VASP's mean charges of an element differed by 0.01 e in the median, and by about 0.3 e at most, in perchlorates, where our DFT code's match a calculation with all the electrons."}, "notes": ["Sites are numbered by element in the order of the structure's list, and are given only where an element's atoms differ by 0.05 e or more.", "A Bader charge is not an oxidation state: in a salt it's usually smaller, and in an alloy it also counts how the atoms share the space.", "Our own script averages the atoms' charges, and gives any maximum of the density on a bond between two like atoms of a non-metal or metalloid to those atoms.", "Electrons between the atoms, as in an electride, count as an atom's unless the density has a maximum there.", "The values leave out spin–orbit coupling."], "structure": {"cell": {"a": 6.073, "c": 28.672}, "sites": [["La", "4d", 0, 0.5, 0.25], ["Au", "2a", 0, 0, 0], ["Au", "2b", 0, 0, 0.5], ["Au", "4e", 0, 0, 0.2043], ["Au", "8g", 0, 0.5, 0.1039], ["Al", "16m", 0.2473, 0.2473, 0.1539], ["Al", "16m", 0.2497, 0.2497, 0.4483], ["Ge", "4e", 0, 0, 0.2939]], "relaxed_in": "r²SCAN", "starting_structure": "a guess, made by putting other elements into another crystal's structure, and relaxing or resizing it with learned potentials"}, "values": {"mean_charges_e": {"La": 1.53, "Au": -3.52, "Al": 1.8, "Ge": -1.91}, "charges_of_unlike_sites_e": {"Au1": -3.73, "Au2": -3.81, "Au3": -2.69, "Au4": -3.8, "Al1": 1.74, "Al2": 1.87}, "mean_basin_volumes_Å3": {"La": 22.2, "Au": 37.1, "Al": 8.2, "Ge": 28.4}}, "ground_state": {"method": "r²SCAN", "program": "our DFT code", "energy_above_hull_meV_per_atom": 0, "magnetic_order": "none"}, "run_times": {"this_property": ["Our DFT code, r²SCAN single point with Bader charges (28 atoms, 243 k-points): 31 s on 16 vCPUs (Intel Xeon)."]}}